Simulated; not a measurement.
{"formula": "BeSb2F12", "space_group": "P1", "property": "effective masses", "method": {"name": "r²SCAN+rVV10 without spin–orbit coupling or phonons, as the bare bands' conductivity masses, averaged over each edge's carriers at 300 K", "program": "The DFT code and BoltzTraP2 26.3.1", "known_error": "We have no test on bands as narrow as its holes', whose masses depend strongly on the functional, and whose real carriers often hop as small polarons, while in our tests the electrons' masses of 12 semiconductors were 8% off HSE06's."}, "notes": ["A carrier's mass is the harmonic mean over directions.", "The distance to the next band is the least at one k-point, among the states within 0.1 eV of the edge.", "Values are capped at 50 mₑ. A heavier mass is only rough, and the interpolation's noise can make it far too light.", "Coordinates of k are in the reciprocal axes of the conventional cell.", "The remaining notes are on the crystal's structure and ground state.", "The gap of a halide in r²SCAN+rVV10 is typically 25 to 35% too narrow, by our tests."], "structure": {"cell": {"a": 4.866, "b": 4.816, "c": 8.459, "alpha": 74.2, "beta": 83.88, "gamma": 79.77}, "sites": [["Be", "1a", 0, 0, 0], ["Sb", "1a", 0.0367, 0.3483, 0.2819], ["Sb", "1a", 0.5714, 0.8674, 0.7545], ["F", "1a", 0.1362, 0.7248, 0.1306], ["F", "1a", 0.1566, 0.4326, 0.4611], ["F", "1a", 0.2109, 0.0624, 0.8441], ["F", "1a", 0.388, 0.1717, 0.2199], ["F", "1a", 0.4088, 0.8413, 0.5725], ["F", "1a", 0.4577, 0.5321, 0.896], ["F", "1a", 0.656, 0.2387, 0.6533], ["F", "1a", 0.6831, 0.5694, 0.2825], ["F", "1a", 0.7206, 0.9333, 0.9537], ["F", "1a", 0.9101, -0.0005, 0.3907], ["F", "1a", 0.9388, 0.273, 0.0709], ["F", "1a", 0.9299, 0.6699, 0.7257]], "relaxed_in": "r²SCAN+rVV10", "starting_structure": "a guess, made by putting other elements into another crystal's structure, and relaxing or resizing it with learned potentials"}, "values": {"electron_mass_mₑ": 0.9, "electron_masses_by_direction_mₑ": {"at 11° from [1−1−1]": 0.82, "at 10° from a": 0.93, "at 28° from the normal to the ac plane": 0.96}, "electron_mass_within_layers_mₑ": 0.91, "electron_density_of_states_mass_mₑ": 0.88, "effective_density_of_conduction_states_at_300_K_per_cm3": 2.1e+19, "conduction_bottom_at": "Γ", "distance_to_the_next_conduction_band_eV": 0.9, "hole_mass_mₑ": 19, "hole_masses_by_direction_mₑ": {"at 13° from [1−10]": 11, "at 12° from [110]": 16, "at 2° from the normal to the ab plane": "over 50"}, "hole_mass_within_layers_mₑ": 13, "hole_density_of_states_mass_mₑ": 19, "effective_density_of_valence_states_at_300_K_per_cm3": 2e+21, "valence_top_at": "near k = (0.3, −0.36, 0)", "distance_to_the_next_valence_band_eV": 0.03}, "ground_state": {"method": "r²SCAN+rVV10", "program": "dft", "energy_above_hull_meV_per_atom": 0, "magnetic_order": "none"}, "notes_on_the_results": {"notes": ["Holes, whose edge lies at a point near k = (0.3, −0.36, 0): 11.3 mₑ at 13° from [1−10], 15.7 at 12° from [110] and 130 at 2° from the normal to the ab plane, with a harmonic mean of 18.7. Within the layers the mass runs from 11.3 mₑ at 12° from [1−10] to 15.7 at 12° from [110], with a harmonic mean of 13.1. Their density-of-states mass, with all bands and valleys, is 18.6 mₑ. At the edge's own wavevector, the next band lies 0.15 eV lower. Among the states within 0.1 eV of the edge, that vertical distance falls to about 0.03 eV."]}, "run_times": {"this_property": ["r²SCAN+rVV10 single point with band energies, 5 runs (15 atoms, 60 k-points): from 19 s (bands at 168 k-points) to 56 s (bands at 320 k-points) on 16 vCPUs, summing to 2.9 min.", "r²SCAN+rVV10 single point with band energies (15 atoms, 60 k-points, bands at 1 k-point): 22 s on 4 vCPUs (Intel Xeon).", "BoltzTraP2, band interpolation and Boltzmann transport (15 atoms, 8 bands, 573 irreducible k-points): 13 s on 4 vCPUs (AMD EPYC).", "Together these used 49 vCPU-minutes."]}}